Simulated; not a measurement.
{"material": "R-3c Ba₃W₂O₉(11-23) on Pnma BiF₃(101)", "family": "junctions of semiconductors and insulators", "design": {"substrate": "BiF3", "film": "Ba3W2O9", "fit": 1}, "method": "One abrupt interface between two stoichiometric slabs in vacuum, at 0 K, with the film strained to the substrate. Indices are on the axes of each space group's standard setting. Each crystal was relaxed beforehand in r²SCAN+rVV10 in VASP. The learned potential PET-MAD ranked its faces and endings, and with D3 chose the arrangement, and but for magnetic metals and some other magnets set the film's thinning and inner displacements and each slab's far face, which DFT holds as they are. r²SCAN+rVV10 in our DFT code (PAW, 480 eV, dipole correction) relaxed up to 6 Å on each side of the interface, and the same atoms of each slab alone, for up to three pairs of endings. The values are those of the pair with the highest work of separation less the cost of its two cuts, which is the potential's less what the bare slabs gain in DFT. Band edges are those of the unstrained bulk crystals in HSE06, plus any spin–orbit shift, lined up by the atoms' potentials in each slab's middle, and followed to the interface along any field there. The spin–orbit shifts of BiF₃ are HSE06's own, on that build. They're how far the whole zone's edges move, against the mean potential, when the coupling is turned on. The spin–orbit shifts of Ba₃W₂O₉ are from r²SCAN in VASP.", "check_against_measurements": {"summary": "The valence offsets were compared with published measurements on 103 pairs, whatever face was measured, and the conduction offsets on 40, many of them derived from measured gaps. They were 0.91 and 0.93 eV off (root mean square). Half of the valence offsets were within 0.38 eV, but 19 missed by over 1 eV, and the worst by 3.9 eV. Sorted afterwards, those with a face that is said to be made neutral by a partly filled plane, or with a warning of a field, did no better than predicting no change, and those with a gap of over 6 eV were about 1.2 eV off. The work and the dipole are unchecked. About a fifth of the library was added after this comparison: most of its magnets, ordered alloys and semimetals, every crystal of over 24 atoms, and those with Pr, Nd or a noble gas.", "properties": {"valence offset": {"bar": "missed, with a mean error in a change of 0.92 eV, against a bar of 0.35 and 1.76 for predicting no change", "least_change_taken_as_resolved": "0.95 eV"}, "conduction offset": {"bar": "missed, with a mean error in a change of 0.70 eV, against a bar of 0.35 and 1.42 for predicting no change", "least_change_taken_as_resolved": "0.95 eV"}}}, "warnings": ["Only those faces of Ba₃W₂O₉ that have small cells were tried, so it may have one of lower energy.", "Nothing tests how far the two crystals would react in time, or whether this interface could be grown. Other faces, endings or oxygen contents can give very different values."], "caution": "Some of these results are doubtful; see the notes after them.", "substrate": {"formula": "BiF3", "space_group": "Pnma", "lattice_lengths_A": [6.781, 7.146, 4.369], "face": "(101)", "cells_in_the_ending": 1, "outer_planes_before_relaxing": "F, F at 0.5 Å, BiF₂ at 1.2 Å, BiF₂ at 1.8 Å (the cut goes through a plane of F₂, and leaves it partly filled, with F)", "on_the_relaxed_bare_face": "each element's outermost atom lies at a depth of 0.0 Å for F and 1.3 Å for Bi", "hse06_gap_eV": 5.42, "r2scan_rvv10_gap_without_spin_orbit_coupling_eV": 5.67, "spin_orbit_coupling_included": true, "bare_ionisation_energy_eV": 9.46, "bare_electron_affinity_eV": 4.05}, "film": {"formula": "Ba3W2O9", "space_group": "R-3c", "lattice_lengths_A": [10.1, 10.1, 13.839], "face": "(11-23)", "cells_in_the_ending": 1, "outer_planes_before_relaxing": "O, WO₅ at 0.7 Å, Ba₃WO₃ at 1.8 Å, Ba₃WO₃ at 2.3 Å (the cut goes through a plane of WO₆, and leaves it partly filled, with O)", "on_the_relaxed_bare_face": "each element's outermost atom lies at a depth of 0.0 Å for O, 1.2 Å for W and 1.6 Å for Ba", "note": "The lattice lengths are the unstrained crystal's, and the bare levels the strained film's.", "hse06_gap_eV": 4.92, "r2scan_rvv10_gap_without_spin_orbit_coupling_eV": 3.89, "spin_orbit_coupling_included": true, "bare_ionisation_energy_eV": 7.45, "bare_electron_affinity_eV": 2.53}, "fit": "1 cell of Ba₃W₂O₉(11-23) on 2 of BiF₃(101), with [01-1-1] along [010], in 115.3 Å² and 328 atoms; the film is strained by +0.9% and −4.5% in the plane and +3.1% along its normal", "values": {"valence_offset_eV": 1.63, "conduction_offset_eV": 1.13, "work_of_separation_J_per_m2": 0.83, "shortest_distance_across_A": 2.12, "interface_dipole_eV": -0.38, "alignment": "staggered (type II), with the lower conduction edge in BiF₃ and the higher valence edge in Ba₃W₂O₉"}, "standard_errors": {}, "definitions": {"valence_offset_eV": "The film's valence edge less the substrate's.", "conduction_offset_eV": "The film's conduction edge less the substrate's.", "work_of_separation_J_per_m2": "The energy to part the interface into two relaxed slabs, with the film still strained.", "shortest_distance_across_A": "The shortest distance between an atom of the substrate and one of the film.", "interface_dipole_eV": "How far joining raises the film's levels against the substrate's, from where a common vacuum level puts them."}, "search": ["the learned potential PET-MAD, with D3's dispersion, relaxed 32 placings, and has a work of separation of 0.79 J/m² for this one", "BiF₃ ends, before relaxing and in one cell of its face, in F, F at 0.5 Å, BiF₂ at 1.2 Å, BiF₂ at 1.8 Å (the cut goes through a plane of F₂, and leaves it partly filled, with F)", "Ba₃W₂O₉ ends, before relaxing and in one cell of its face, in O, WO₅ at 0.7 Å, Ba₃WO₃ at 1.8 Å, Ba₃WO₃ at 2.3 Å (the cut goes through a plane of WO₆, and leaves it partly filled, with O)"], "other_endings": [], "bonding": "shortest distance across 2.12 Å (O–Bi, the film's atom first); contacts within 1.17 times their covalent radii and 0.7 Å of both atoms' shortest: O–Bi 2.6 per nm² at 2.12–2.31 Å, W–F 1.7 per nm² at 2.13–2.53 Å, Ba–F 7.8 per nm² at 2.60–3.13 Å", "structure": {"cell_A": [[7.146, 0.0, 0.0], [0.0, 16.133, 0.0], [0.0, 0.0, 56.0]], "symbols": "F F F F Bi F F Bi Bi F F Bi F F F F F F F F Bi F F Bi Bi F F Bi F F F F F F F F Bi F F Bi Bi F F Bi F F F F F F F F Bi F F Bi Bi F F Bi F F F F F F F F Bi F F Bi Bi F F Bi F F F F F F F F Bi F F Bi Bi F F Bi F F F F F F F F Bi F F Bi Bi F F Bi F F F F F F F F Bi F F Bi Bi F F Bi F F F F F F F F Bi F F Bi Bi F F Bi F F F F F F F F Bi F F Bi Bi F F Bi F F F F O W O O O O O Ba O Ba Ba W O O O O W Ba Ba O Ba O O O O O O W W O O O O O O Ba O Ba Ba W O O O O W Ba Ba O Ba O O O O O O W W O O O O O O Ba O Ba Ba W O O O O W Ba Ba O Ba O O O O O O W W O O O O O O Ba O Ba Ba W O O O O W Ba Ba O Ba O O O O O O W W O O O O O O Ba O Ba Ba W O O O O W Ba Ba O Ba O O O O O O W W O O O O O O Ba O Ba Ba W O O O O W Ba Ba O Ba O O O O O W O", "substrate_atoms": 160, "positions_from_the_learned_potential_A": [[1.78, 2.91, 7.34], [1.78, 6.69, 7.86], [4.01, 4.95, 8.18], [6.7, 4.94, 8.19], [1.78, 1.0, 8.64], [4.06, 0.29, 8.87], [6.66, 0.3, 8.86], [1.78, 4.73, 8.82], [5.35, 6.17, 9.43], [3.12, 2.58, 9.57], [0.46, 2.58, 9.58], [5.36, 1.86, 10.07], [3.12, 6.15, 10.31], [0.46, 6.14, 10.31], [5.36, 4.35, 10.74], [1.78, 0.53, 10.83], [5.36, 8.08, 11.29], [1.78, 4.21, 11.59], [4.08, 2.35, 12.01], [6.64, 2.35, 12.01], [1.78, 6.43, 12.21], [4.07, 5.93, 12.75], [6.64, 5.93, 12.74], [1.78, 2.16, 12.74], [5.36, 3.97, 13.21], [3.09, 0.2, 13.22], [0.49, 0.2, 13.22], [5.36, 7.68, 13.7], [3.09, 3.77, 13.94], [0.49, 3.77, 13.94], [5.36, 1.96, 14.51], [1.79, 6.16, 14.61], [5.36, 5.67, 15.01], [1.79, 1.8, 15.12], [4.06, 8.06, 15.69], [6.66, 8.06, 15.69], [1.79, 4.15, 15.92], [4.06, 3.57, 16.41], [6.66, 3.57, 16.41], [1.79, 7.86, 16.42], [5.36, 1.6, 16.88], [3.09, 5.9, 16.89], [0.49, 5.9, 16.89], [5.36, 5.32, 17.38], [3.09, 1.4, 17.61], [0.49, 1.4, 17.61], [5.36, 7.66, 18.18], [1.79, 3.79, 18.29], [5.36, 3.31, 18.68], [1.79, 7.5, 18.79], [4.06, 5.7, 19.36], [6.66, 5.7, 19.36], [1.79, 1.78, 19.59], [4.06, 1.2, 20.08], [6.66, 1.2, 20.08], [1.79, 5.5, 20.09], [5.39, 7.23, 20.58], [3.06, 3.5, 20.67], [0.54, 3.51, 20.69], [5.39, 2.9, 21.07], [3.1, 6.98, 21.3], [0.48, 7.05, 21.33], [5.42, 5.29, 21.89], [1.47, 1.3, 22.11], [5.37, 1.0, 22.32], [1.73, 5.11, 22.66], [4.15, 3.35, 23.08], [6.7, 3.26, 23.14], [1.92, 7.42, 23.47], [4.2, 6.78, 23.7], [6.96, 6.73, 24.14], [1.77, 3.17, 23.85], [5.37, 4.86, 24.3], [3.16, 1.14, 24.0], [0.69, 1.14, 24.73], [5.1, 0.76, 25.13], [3.11, 4.72, 24.99], [0.5, 4.21, 25.39], [4.99, 3.21, 25.84], [2.33, 7.16, 25.68], [1.78, 10.98, 7.34], [1.78, 14.76, 7.86], [4.01, 13.02, 8.18], [6.7, 13.01, 8.19], [1.78, 9.06, 8.64], [4.06, 8.36, 8.87], [6.66, 8.37, 8.86], [1.78, 12.8, 8.82], [5.35, 14.23, 9.43], [3.12, 10.65, 9.57], [0.46, 10.65, 9.58], [5.36, 9.93, 10.07], [3.12, 14.22, 10.31], [0.46, 14.21, 10.31], [5.36, 12.42, 10.74], [1.78, 8.6, 10.83], [5.36, 0.02, 11.29], [1.78, 12.28, 11.59], [4.08, 10.42, 12.01], [6.64, 10.42, 12.01], [1.78, 14.49, 12.21], [4.07, 13.99, 12.75], [6.64, 13.99, 12.74], [1.78, 10.23, 12.74], [5.36, 12.04, 13.21], [3.09, 8.27, 13.22], [0.49, 8.27, 13.22], [5.36, 15.75, 13.7], [3.09, 11.84, 13.94], [0.49, 11.84, 13.94], [5.36, 10.03, 14.51], [1.79, 14.23, 14.61], [5.36, 13.74, 15.01], [1.79, 9.87, 15.12], [4.06, 16.13, 15.69], [6.66, 16.13, 15.69], [1.79, 12.22, 15.92], [4.06, 11.64, 16.41], [6.66, 11.64, 16.41], [1.79, 15.93, 16.42], [5.36, 9.67, 16.88], [3.09, 13.96, 16.89], [0.49, 13.96, 16.89], [5.36, 13.38, 17.38], [3.09, 9.47, 17.61], [0.49, 9.47, 17.61], [5.36, 15.73, 18.18], [1.79, 11.86, 18.29], [5.36, 11.37, 18.68], [1.79, 15.57, 18.79], [4.06, 13.76, 19.36], [6.66, 13.76, 19.36], [1.79, 9.85, 19.59], [4.06, 9.27, 20.08], [6.66, 9.27, 20.08], [1.79, 13.56, 20.09], [5.31, 15.37, 20.6], [3.08, 11.61, 20.45], [0.51, 11.6, 20.55], [5.34, 11.06, 20.95], [3.12, 15.19, 21.45], [0.51, 15.08, 21.38], [5.35, 13.32, 21.68], [1.9, 9.54, 22.05], [5.5, 8.93, 22.41], [1.94, 13.09, 22.4], [3.94, 11.2, 22.83], [6.67, 11.32, 22.92], [1.49, 15.6, 23.39], [4.11, 14.92, 24.72], [6.48, 15.2, 23.66], [1.79, 11.22, 23.6], [5.15, 12.88, 24.18], [3.04, 9.36, 24.53], [0.43, 9.15, 24.28], [5.5, 8.65, 24.62], [3.13, 12.42, 25.0], [0.49, 13.11, 24.62], [5.4, 10.72, 25.12], [6.37, 15.39, 26.35], [5.94, 11.5, 48.66], [4.62, 11.77, 47.51], [4.23, 13.48, 47.27], [3.22, 10.71, 47.78], [5.2, 0.11, 47.19], [6.46, 2.8, 47.0], [1.74, 8.21, 46.77], [0.73, 10.46, 47.08], [6.42, 7.23, 46.29], [5.06, 4.93, 45.74], [2.81, 15.64, 46.01], [5.85, 1.36, 46.12], [1.38, 12.96, 45.92], [4.0, 2.13, 45.82], [2.34, 5.73, 46.08], [5.39, 11.19, 45.99], [0.98, 6.93, 45.63], [1.41, 3.34, 45.26], [4.0, 8.73, 45.53], [0.31, 0.57, 45.64], [6.12, 14.05, 45.21], [5.0, 0.24, 44.43], [6.03, 2.55, 44.33], [0.25, 5.46, 44.58], [1.55, 7.86, 44.18], [3.63, 13.48, 44.28], [2.59, 10.88, 44.42], [2.03, 12.6, 44.28], [4.18, 2.0, 43.74], [3.68, 3.75, 43.65], [2.57, 1.13, 43.73], [4.71, 6.62, 43.61], [5.94, 9.16, 43.55], [1.23, 14.39, 43.56], [0.21, 12.06, 43.58], [0.06, 0.64, 42.66], [5.93, 14.05, 42.46], [4.7, 11.35, 42.32], [2.27, 6.03, 42.43], [5.43, 7.82, 42.46], [1.08, 3.33, 42.35], [3.6, 8.68, 42.26], [2.23, 12.49, 42.16], [4.78, 1.67, 42.07], [0.38, 13.34, 41.95], [1.12, 9.79, 42.16], [3.5, 15.17, 41.96], [6.99, 7.06, 41.95], [5.79, 4.41, 41.78], [4.59, 6.8, 40.83], [5.64, 9.13, 40.84], [6.99, 12.03, 40.82], [1.03, 14.59, 40.81], [3.34, 3.88, 40.71], [2.19, 1.3, 40.72], [1.72, 3.05, 40.69], [3.76, 8.58, 40.19], [3.3, 10.33, 40.16], [2.15, 7.74, 40.16], [4.46, 13.18, 40.06], [5.65, 15.73, 40.06], [0.9, 4.83, 40.05], [7.0, 2.49, 40.04], [6.83, 7.23, 39.07], [5.59, 4.52, 38.96], [4.39, 1.79, 38.92], [2.0, 12.63, 38.94], [5.14, 14.42, 38.93], [0.76, 9.92, 38.84], [3.28, 15.26, 38.77], [1.88, 2.97, 38.6], [4.4, 8.31, 38.52], [0.03, 3.82, 38.43], [0.78, 0.31, 38.46], [3.17, 5.59, 38.43], [6.72, 13.7, 38.41], [5.48, 11.0, 38.31], [4.26, 13.4, 37.32], [5.31, 15.73, 37.32], [6.66, 2.5, 37.31], [0.7, 5.05, 37.3], [3.01, 10.48, 37.2], [1.86, 7.9, 37.21], [1.4, 9.65, 37.18], [3.43, 15.18, 36.68], [2.97, 0.8, 36.65], [1.83, 14.34, 36.65], [4.13, 3.65, 36.55], [5.32, 6.2, 36.55], [0.57, 11.43, 36.54], [6.67, 9.09, 36.53], [6.5, 13.83, 35.56], [5.26, 11.12, 35.45], [4.06, 8.39, 35.41], [1.67, 3.1, 35.43], [4.81, 4.88, 35.42], [0.43, 0.39, 35.33], [2.95, 5.72, 35.26], [1.55, 9.57, 35.08], [4.08, 14.91, 35.01], [6.85, 10.42, 34.92], [0.45, 6.91, 34.95], [2.84, 12.19, 34.92], [6.39, 4.17, 34.9], [5.15, 1.47, 34.8], [3.94, 3.87, 33.81], [4.99, 6.2, 33.81], [6.34, 9.1, 33.8], [0.38, 11.65, 33.79], [2.68, 0.95, 33.69], [1.53, 14.5, 33.7], [1.07, 0.12, 33.67], [3.11, 5.65, 33.17], [2.64, 7.4, 33.14], [1.5, 4.81, 33.14], [3.8, 10.25, 33.04], [5.0, 12.8, 33.04], [0.24, 1.9, 33.03], [6.34, 15.7, 33.02], [6.21, 4.33, 32.09], [4.97, 1.66, 31.88], [3.72, 14.95, 31.84], [1.34, 9.64, 31.93], [4.51, 11.46, 31.92], [0.04, 6.96, 31.64], [2.61, 12.26, 31.77], [1.24, 0.04, 31.58], [3.76, 5.35, 31.53], [6.54, 0.9, 31.39], [0.12, 13.49, 31.44], [2.56, 2.71, 31.36], [6.07, 10.7, 31.41], [4.73, 7.99, 31.11], [3.62, 10.39, 30.36], [4.65, 12.74, 30.32], [5.99, 15.71, 30.28], [0.07, 2.15, 30.26], [2.25, 7.64, 30.05], [1.19, 4.94, 30.04], [0.73, 6.7, 29.99], [2.72, 12.09, 29.7], [2.3, 13.87, 29.62], [1.12, 11.26, 29.68], [3.36, 0.78, 29.42], [4.41, 3.43, 28.96], [6.89, 8.42, 29.34], [5.92, 6.09, 29.38], [5.83, 10.81, 28.6], [4.41, 8.06, 28.19], [3.03, 5.37, 27.52], [0.82, 0.19, 28.22], [3.89, 1.88, 28.13], [6.94, 13.53, 28.42], [2.28, 2.68, 27.62], [0.77, 6.58, 27.92], [3.4, 11.78, 28.06], [6.01, 7.29, 27.82], [6.85, 3.82, 27.98], [2.02, 9.17, 27.49], [5.7, 1.5, 27.72], [4.24, 14.44, 27.79], [3.59, 0.64, 26.63], [5.47, 6.05, 26.58], [6.58, 8.67, 26.72], [1.7, 14.36, 26.62], [0.88, 11.53, 26.83], [0.34, 13.21, 26.75], [5.67, 12.97, 26.26]], "relaxed_positions_A": [[1.78, 2.91, 7.34], [1.78, 6.69, 7.86], [4.01, 4.95, 8.18], [6.7, 4.94, 8.19], [1.78, 1.0, 8.64], [4.06, 0.29, 8.87], [6.66, 0.3, 8.86], [1.78, 4.73, 8.82], [5.35, 6.17, 9.43], [3.12, 2.58, 9.57], [0.46, 2.58, 9.58], [5.36, 1.86, 10.07], [3.12, 6.15, 10.31], [0.46, 6.14, 10.31], [5.36, 4.35, 10.74], [1.78, 0.53, 10.83], [5.36, 8.08, 11.29], [1.78, 4.21, 11.59], [4.08, 2.35, 12.01], [6.64, 2.35, 12.01], [1.78, 6.43, 12.21], [4.07, 5.93, 12.75], [6.64, 5.93, 12.74], [1.78, 2.16, 12.74], [5.36, 3.97, 13.21], [3.09, 0.2, 13.22], [0.49, 0.2, 13.22], [5.36, 7.68, 13.7], [3.09, 3.77, 13.94], [0.49, 3.77, 13.94], [5.36, 1.96, 14.51], [1.79, 6.16, 14.61], [5.36, 5.67, 15.01], [1.79, 1.8, 15.12], [4.06, 8.06, 15.69], [6.66, 8.06, 15.69], [1.79, 4.15, 15.92], [4.06, 3.57, 16.41], [6.66, 3.57, 16.41], [1.79, 7.86, 16.42], [5.36, 1.6, 16.88], [3.09, 5.9, 16.89], [0.49, 5.9, 16.89], [5.36, 5.32, 17.38], [3.09, 1.4, 17.61], [0.49, 1.4, 17.61], [5.36, 7.66, 18.18], [1.79, 3.79, 18.29], [5.36, 3.31, 18.68], [1.79, 7.5, 18.79], [4.06, 5.7, 19.36], [6.66, 5.7, 19.36], [1.79, 1.78, 19.59], [4.06, 1.2, 20.08], [6.66, 1.2, 20.08], [1.79, 5.5, 20.09], [5.39, 7.24, 20.58], [3.06, 3.5, 20.67], [0.52, 3.53, 20.62], [5.38, 2.89, 21.08], [3.11, 6.99, 21.34], [0.49, 7.02, 21.35], [5.46, 5.32, 21.9], [1.45, 1.31, 22.09], [5.35, 1.01, 22.29], [1.74, 5.13, 22.7], [4.13, 3.37, 23.08], [6.73, 3.26, 23.14], [1.91, 7.4, 23.48], [4.13, 6.79, 23.81], [6.9, 6.76, 24.09], [1.76, 3.17, 23.86], [5.36, 4.85, 24.31], [3.15, 1.12, 23.96], [0.7, 1.17, 24.7], [5.11, 0.75, 25.04], [3.12, 4.64, 25.04], [0.52, 4.17, 25.42], [5.06, 3.18, 25.86], [2.16, 7.11, 25.66], [1.78, 10.98, 7.34], [1.78, 14.76, 7.86], [4.01, 13.02, 8.18], [6.7, 13.01, 8.19], [1.78, 9.06, 8.64], [4.06, 8.36, 8.87], [6.66, 8.37, 8.86], [1.78, 12.8, 8.82], [5.35, 14.23, 9.43], [3.12, 10.65, 9.57], [0.46, 10.65, 9.58], [5.36, 9.93, 10.07], [3.12, 14.22, 10.31], [0.46, 14.21, 10.31], [5.36, 12.42, 10.74], [1.78, 8.6, 10.83], [5.36, 0.02, 11.29], [1.78, 12.28, 11.59], [4.08, 10.42, 12.01], [6.64, 10.42, 12.01], [1.78, 14.49, 12.21], [4.07, 13.99, 12.75], [6.64, 13.99, 12.74], [1.78, 10.23, 12.74], [5.36, 12.04, 13.21], [3.09, 8.27, 13.22], [0.49, 8.27, 13.22], [5.36, 15.75, 13.7], [3.09, 11.84, 13.94], [0.49, 11.84, 13.94], [5.36, 10.03, 14.51], [1.79, 14.23, 14.61], [5.36, 13.74, 15.01], [1.79, 9.87, 15.12], [4.06, 16.13, 15.69], [6.66, 16.13, 15.69], [1.79, 12.22, 15.92], [4.06, 11.64, 16.41], [6.66, 11.64, 16.41], [1.79, 15.93, 16.42], [5.36, 9.67, 16.88], [3.09, 13.96, 16.89], [0.49, 13.96, 16.89], [5.36, 13.38, 17.38], [3.09, 9.47, 17.61], [0.49, 9.47, 17.61], [5.36, 15.73, 18.18], [1.79, 11.86, 18.29], [5.36, 11.37, 18.68], [1.79, 15.57, 18.79], [4.06, 13.76, 19.36], [6.66, 13.76, 19.36], [1.79, 9.85, 19.59], [4.06, 9.27, 20.08], [6.66, 9.27, 20.08], [1.79, 13.56, 20.09], [5.31, 15.36, 20.58], [3.1, 11.6, 20.45], [0.51, 11.61, 20.52], [5.36, 11.02, 20.96], [3.13, 15.18, 21.45], [0.51, 15.09, 21.37], [5.3, 13.32, 21.65], [1.85, 9.54, 22.02], [5.47, 8.91, 22.38], [1.93, 13.08, 22.4], [3.94, 11.17, 22.86], [6.68, 11.31, 22.92], [1.51, 15.62, 23.36], [4.09, 14.93, 24.65], [6.5, 15.21, 23.65], [1.8, 11.22, 23.62], [5.17, 12.88, 24.15], [3.07, 9.32, 24.61], [0.5, 9.22, 24.34], [5.52, 8.71, 24.64], [3.16, 12.44, 24.98], [0.51, 13.11, 24.62], [5.39, 10.77, 25.19], [6.37, 15.45, 26.35], [5.91, 11.49, 48.65], [4.59, 11.75, 47.5], [4.2, 13.47, 47.26], [3.19, 10.69, 47.77], [5.17, 0.09, 47.18], [6.43, 2.78, 46.99], [1.72, 8.2, 46.76], [0.7, 10.44, 47.08], [6.4, 7.22, 46.28], [5.03, 4.91, 45.74], [2.78, 15.62, 46.0], [5.82, 1.35, 46.11], [1.35, 12.95, 45.92], [3.97, 2.12, 45.81], [2.31, 5.71, 46.08], [5.37, 11.18, 45.98], [0.95, 6.91, 45.62], [1.38, 3.33, 45.26], [3.97, 8.71, 45.52], [0.28, 0.55, 45.64], [6.09, 14.04, 45.2], [4.97, 0.22, 44.43], [6.0, 2.54, 44.32], [0.22, 5.45, 44.57], [1.53, 7.85, 44.17], [3.6, 13.46, 44.28], [2.56, 10.87, 44.41], [2.0, 12.58, 44.27], [4.15, 1.98, 43.73], [3.65, 3.74, 43.64], [2.54, 1.12, 43.72], [4.68, 6.6, 43.61], [5.91, 9.14, 43.54], [1.2, 14.38, 43.55], [0.18, 12.04, 43.57], [0.03, 0.62, 42.66], [5.91, 14.03, 42.46], [4.67, 11.33, 42.31], [2.24, 6.02, 42.42], [5.4, 7.8, 42.45], [1.05, 3.31, 42.34], [3.57, 8.67, 42.25], [2.2, 12.48, 42.16], [4.75, 1.66, 42.06], [0.35, 13.32, 41.94], [1.09, 9.78, 42.15], [3.47, 15.15, 41.95], [6.96, 7.04, 41.94], [5.76, 4.39, 41.77], [4.56, 6.78, 40.82], [5.61, 9.12, 40.83], [6.96, 12.01, 40.81], [1.0, 14.57, 40.8], [3.31, 3.87, 40.7], [2.16, 1.28, 40.71], [1.7, 3.03, 40.68], [3.73, 8.56, 40.18], [3.27, 10.31, 40.15], [2.12, 7.72, 40.15], [4.43, 13.16, 40.05], [5.62, 15.71, 40.05], [0.87, 4.81, 40.04], [6.97, 2.48, 40.03], [6.8, 7.21, 39.06], [5.56, 4.5, 38.95], [4.36, 1.77, 38.91], [1.97, 12.62, 38.93], [5.11, 14.4, 38.92], [0.73, 9.91, 38.84], [3.25, 15.24, 38.76], [1.85, 2.96, 38.59], [4.37, 8.29, 38.52], [-0.0, 3.8, 38.42], [0.75, 0.29, 38.45], [3.14, 5.58, 38.42], [6.69, 13.69, 38.4], [5.45, 10.98, 38.3], [4.23, 13.38, 37.31], [5.28, 15.72, 37.32], [6.63, 2.48, 37.3], [0.68, 5.04, 37.29], [2.98, 10.47, 37.19], [1.83, 7.88, 37.2], [1.37, 9.63, 37.17], [3.4, 15.16, 36.67], [2.94, 0.78, 36.64], [1.8, 14.33, 36.64], [4.1, 3.63, 36.54], [5.29, 6.18, 36.54], [0.54, 11.41, 36.53], [6.64, 9.08, 36.52], [6.47, 13.81, 35.55], [5.23, 11.1, 35.44], [4.03, 8.37, 35.4], [1.64, 3.08, 35.42], [4.78, 4.87, 35.41], [0.4, 0.38, 35.32], [2.92, 5.71, 35.25], [1.53, 9.56, 35.08], [4.05, 14.89, 35.0], [6.82, 10.4, 34.91], [0.42, 6.89, 34.94], [2.81, 12.18, 34.91], [6.36, 4.16, 34.89], [5.12, 1.45, 34.79], [3.91, 3.85, 33.8], [4.96, 6.18, 33.8], [6.31, 9.08, 33.79], [0.35, 11.64, 33.78], [2.65, 0.94, 33.68], [1.5, 14.48, 33.69], [1.04, 0.1, 33.66], [3.08, 5.63, 33.16], [2.62, 7.38, 33.13], [1.47, 4.79, 33.13], [3.77, 10.23, 33.03], [4.97, 12.78, 33.03], [0.21, 1.88, 33.02], [6.31, 15.68, 33.01], [6.19, 4.32, 32.06], [4.94, 1.64, 31.87], [3.7, 14.95, 31.83], [1.31, 9.63, 31.92], [4.48, 11.45, 31.91], [-0.02, 6.94, 31.64], [2.58, 12.24, 31.74], [1.2, 0.03, 31.56], [3.73, 5.34, 31.51], [6.51, 0.88, 31.38], [0.1, 13.47, 31.41], [2.53, 2.69, 31.34], [6.04, 10.69, 31.41], [4.7, 8.0, 31.15], [3.61, 10.38, 30.33], [4.64, 12.72, 30.31], [5.97, 15.7, 30.27], [0.05, 2.14, 30.27], [2.21, 7.65, 30.09], [1.16, 4.96, 30.04], [0.69, 6.72, 29.99], [2.71, 12.07, 29.67], [2.29, 13.85, 29.61], [1.11, 11.24, 29.64], [3.33, 0.74, 29.42], [4.35, 3.42, 28.96], [6.8, 8.4, 29.35], [5.84, 6.06, 29.35], [5.82, 10.8, 28.57], [4.29, 7.98, 28.15], [2.97, 5.27, 27.55], [0.81, 0.15, 28.26], [3.88, 1.85, 28.12], [6.93, 13.55, 28.4], [2.25, 2.63, 27.61], [0.72, 6.6, 27.96], [3.39, 11.78, 28.03], [5.91, 7.25, 27.82], [6.82, 3.78, 27.97], [1.95, 9.14, 27.41], [5.68, 1.47, 27.8], [4.22, 14.46, 27.74], [3.62, 0.67, 26.59], [5.44, 6.0, 26.57], [6.51, 8.64, 26.73], [1.69, 14.38, 26.6], [0.87, 11.53, 26.79], [0.34, 13.21, 26.73], [5.68, 13.02, 26.21]], "largest_force_eV_per_A": 0.231}, "notes_on_the_results": {"warnings": ["BiF₃'s bare levels, and so the dipole, are those of its partly filled plane, and may be far from a real surface's. So may the line-up, where the crystals hardly bond.", "Ba₃W₂O₉'s bare levels, and so the dipole, are those of its partly filled plane, and may be far from a real surface's. So may the line-up, where the crystals hardly bond.", "The joined cell has rearranged, moving an atom of F in BiF₃ by 3.3 Å, and another search could end elsewhere.", "The crystals have begun to react or mix, and the values include that. These atoms have lost at least half of their shortest bonds to their own crystal, and are bonded to the other: 1 F of BiF₃ (from Bi to Ba) and 1 F of BiF₃ (from Bi to W).", "The comparison with measurements had no search of the whole zone, and took every spin–orbit shift from r²SCAN, so it doesn't test how the edges of BiF₃ are found here."]}, "run_times": ["structure search with the learned potential PET-MAD and D3 (328 atoms): 2,125 s on 16 vCPUs (AMD EPYC).", "r²SCAN+rVV10 potentials and edges of a bulk crystal in our DFT code, 2 runs (16 to 28 atoms): 6 to 11 s each on 16 vCPUs (AMD EPYC, Intel Xeon).", "HSE06 band edges of a bulk crystal in our DFT code (16 atoms): 12 s on 16 vCPUs (Intel Xeon).", "HSE06 band edges of a bulk crystal in our DFT code (28 atoms): 9 s on 60 vCPUs (AMD EPYC).", "r²SCAN+rVV10 relaxation of a slab in our DFT code, 3 runs (160 to 328 atoms): 194 to 2,045 s each on 16 vCPUs (AMD EPYC, Intel Xeon).", "r²SCAN+rVV10 single point of a slab in our DFT code (328 atoms): 850 s on 60 vCPUs (Intel Xeon).", "r²SCAN+rVV10 single point of a slab in our DFT code, 2 runs (160 to 168 atoms): 162 to 181 s each on 16 vCPUs (AMD EPYC, Intel Xeon).", "HSE06 band edges of BiF₃, at listed points and over the zone, in our DFT code (16 atoms): 13 s on 16 vCPUs (AMD EPYC).", "HSE06 band edges of BiF₃ over the zone, without and with spin–orbit coupling, each started from r²SCAN, in our DFT code (16 atoms): 72 s on 16 vCPUs (Intel Xeon).", "HSE06 band edges of Ba₃W₂O₉, at listed points and over the zone, in our DFT code (28 atoms): 28 s on 16 vCPUs (AMD EPYC)."]}